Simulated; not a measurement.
{"material": "P4/nmm Bi₂OS₂(001) on Fm-3m GeTe(100)", "family": "junctions of semiconductors and insulators", "design": {"substrate": "GeTe Fm-3m", "film": "Bi2OS2", "fit": 1}, "method": "One abrupt interface between two stoichiometric slabs in vacuum, at 0 K, with the film strained to the substrate. Indices are on the axes of each space group's standard setting. Each crystal was relaxed beforehand in r²SCAN+rVV10 in VASP. The learned potential PET-MAD ranked its faces and endings, and with D3 chose the arrangement, and but for magnetic metals and some other magnets set the film's thinning and inner displacements and each slab's far face, which DFT holds as they are. r²SCAN+rVV10 in our DFT code (PAW, 480 eV, dipole correction) relaxed up to 6 Å on each side of the interface, and the same atoms of each slab alone, for up to three pairs of endings. The values are those of the pair with the highest work of separation less the cost of its two cuts, which is the potential's less what the bare slabs gain in DFT. Band edges are those of the unstrained bulk crystals in HSE06, plus any spin–orbit shift, lined up by the atoms' potentials in each slab's middle, and followed to the interface along any field there. The spin–orbit shifts of GeTe and Bi₂OS₂ are HSE06's own, on that build. They're how far the whole zone's edges move, against the mean potential, when the coupling is turned on.", "check_against_measurements": {"summary": "The valence offsets were compared with published measurements on 103 pairs, whatever face was measured, and the conduction offsets on 40, many of them derived from measured gaps. They were 0.91 and 0.93 eV off (root mean square). Half of the valence offsets were within 0.38 eV, but 19 missed by over 1 eV, and the worst by 3.9 eV. Sorted afterwards, those with a face that is said to be made neutral by a partly filled plane, or with a warning of a field, did no better than predicting no change, and those with a gap of over 6 eV were about 1.2 eV off. The work and the dipole are unchecked. About a fifth of the library was added after this comparison: most of its magnets, ordered alloys and semimetals, every crystal of over 24 atoms, and those with Pr, Nd or a noble gas.", "properties": {"valence offset": {"bar": "missed, with a mean error in a change of 0.92 eV, against a bar of 0.35 and 1.76 for predicting no change", "least_change_taken_as_resolved": "0.95 eV"}, "conduction offset": {"bar": "missed, with a mean error in a change of 0.70 eV, against a bar of 0.35 and 1.42 for predicting no change", "least_change_taken_as_resolved": "0.95 eV"}}}, "known_limit": "Our DFT code often warns that a k-mesh, which is shifted off Γ, lacks the crystal's symmetry. For 107 bulk crystals with that warning, the HSE06 gaps were within 0.1 eV of VASP's. Its effect on the slabs is untested.", "warnings": ["Nothing tests how far the two crystals would react in time, or whether this interface could be grown. Other faces, endings or oxygen contents can give very different values."], "caution": "Some of these results are doubtful; see the notes after them.", "substrate": {"formula": "GeTe", "space_group": "Fm-3m", "lattice_lengths_A": [5.945, 5.945, 5.945], "face": "(100)", "cells_in_the_ending": 1, "outer_planes_before_relaxing": "GeTe, GeTe at 3.0 Å", "on_the_relaxed_bare_face": "each element's outermost atom lies at a depth of 0.0 Å for Te and 0.2 Å for Ge", "hse06_gap_eV": 0.26, "r2scan_rvv10_gap_without_spin_orbit_coupling_eV": 0.12, "spin_orbit_coupling_included": true, "bare_ionisation_energy_eV": 4.27, "bare_electron_affinity_eV": 4.01}, "film": {"formula": "Bi2OS2", "space_group": "P4/nmm", "lattice_lengths_A": [3.951, 3.951, 13.92], "face": "(001)", "cells_in_the_ending": 1, "outer_planes_before_relaxing": "S, Bi at 0.4 Å, S at 2.9 Å", "on_the_relaxed_bare_face": "each element's outermost atom lies at a depth of 0.0 Å for S, 0.6 Å for Bi and 5.9 Å for O", "note": "The lattice lengths are the unstrained crystal's, and the bare levels the strained film's.", "hse06_gap_eV": 0.66, "r2scan_rvv10_gap_without_spin_orbit_coupling_eV": 1.16, "spin_orbit_coupling_included": true, "bare_ionisation_energy_eV": 5.46, "bare_electron_affinity_eV": 4.8}, "fit": "5 cells of Bi₂OS₂(001) on 4 of GeTe(100), with [2-10] along [011], in 70.7 Å² and 164 atoms; the film is strained by −4.8% and −4.8% in the plane and +5.2% along its normal", "values": {"valence_offset_eV": null, "conduction_offset_eV": null, "work_of_separation_J_per_m2": 0.35, "shortest_distance_across_A": 3.3, "interface_dipole_eV": null, "alignment": null}, "standard_errors": {"valence_offset_eV": null, "conduction_offset_eV": null, "interface_dipole_eV": null}, "definitions": {"valence_offset_eV": "The film's valence edge less the substrate's.", "conduction_offset_eV": "The film's conduction edge less the substrate's.", "work_of_separation_J_per_m2": "The energy to part the interface into two relaxed slabs, with the film still strained.", "shortest_distance_across_A": "The shortest distance between an atom of the substrate and one of the film.", "interface_dipole_eV": "How far joining raises the film's levels against the substrate's, from where a common vacuum level puts them.", "standard_errors": "Rough allowances for tied endings, a field in a slab, charge in r²SCAN's bands or a semimetal's gap on the k-mesh. They aren't statistical, and leave out the method's own error."}, "search": ["the learned potential PET-MAD, with D3's dispersion, relaxed 32 placings, and has a work of separation of 0.31 J/m² for this one", "GeTe ends, before relaxing and in one cell of its face, in GeTe, GeTe at 3.0 Å", "Bi₂OS₂ ends, before relaxing and in one cell of its face, in S, Bi at 0.4 Å, S at 2.9 Å"], "other_endings": [], "bonding": "shortest distance across 3.30 Å (S–Ge, the film's atom first); contacts within 1.17 times their covalent radii and 0.7 Å of both atoms' shortest: none", "structure": {"cell_A": [[8.407, 0.0, 0.0], [0.0, 8.407, 0.0], [0.0, 0.0, 64.0]], "symbols": "Ge Te Ge Te Ge Te Ge Te Ge Te Ge Te Ge Te Ge Te Ge Te Ge Te Ge Te Ge Te Ge Te Ge Te Ge Te Ge Te Ge Te Ge Te Ge Te Ge Te Ge Te Ge Te Ge Te Ge Te Ge Te Ge Te Ge Te Ge Te Ge Te Ge Te Ge Te Ge Te S Bi S Bi O O Bi S Bi S S Bi S Bi O O Bi S Bi S S Bi S Bi O O Bi S Bi S S Bi S Bi O O Bi S Bi S S Bi S Bi O O Bi S Bi S S Bi S Bi O O Bi S Bi S S Bi S Bi O O Bi S Bi S S Bi S Bi O O Bi S Bi S S Bi S Bi O O Bi S Bi S S Bi S Bi O O Bi S Bi S", "substrate_atoms": 64, "positions_from_the_learned_potential_A": [[2.1, 2.27, 6.85], [0.0, 8.29, 6.68], [8.4, 0.09, 9.52], [2.1, 2.0, 9.64], [2.1, 2.1, 12.66], [0.0, 0.0, 12.66], [0.0, 0.0, 15.63], [2.1, 2.1, 15.63], [2.1, 2.1, 18.6], [0.0, 0.0, 18.6], [0.0, 0.0, 21.58], [2.1, 2.1, 21.58], [2.1, 2.19, 24.7], [8.4, 8.3, 24.62], [0.01, 0.16, 27.4], [2.09, 2.01, 27.51], [2.1, 6.47, 6.85], [0.0, 4.08, 6.68], [8.4, 4.3, 9.52], [2.1, 6.2, 9.64], [2.1, 6.31, 12.66], [0.0, 4.2, 12.66], [0.0, 4.2, 15.63], [2.1, 6.31, 15.63], [2.1, 6.31, 18.6], [0.0, 4.2, 18.6], [0.0, 4.2, 21.58], [2.1, 6.31, 21.58], [2.08, 6.38, 24.71], [8.4, 4.1, 24.58], [8.41, 4.33, 27.4], [2.08, 6.18, 27.52], [6.31, 2.27, 6.85], [4.2, 8.29, 6.68], [4.2, 0.09, 9.52], [6.31, 2.0, 9.64], [6.31, 2.1, 12.66], [4.2, 0.0, 12.66], [4.2, 0.0, 15.63], [6.31, 2.1, 15.63], [6.31, 2.1, 18.6], [4.2, 0.0, 18.6], [4.2, 0.0, 21.58], [6.31, 2.1, 21.58], [6.31, 2.18, 24.69], [4.19, 8.3, 24.66], [4.21, 0.17, 27.44], [6.33, 1.99, 27.52], [6.31, 6.47, 6.85], [4.2, 4.08, 6.68], [4.2, 4.3, 9.52], [6.31, 6.2, 9.64], [6.31, 6.31, 12.66], [4.2, 4.2, 12.66], [4.2, 4.2, 15.63], [6.31, 6.31, 15.63], [6.31, 6.31, 18.6], [4.2, 4.2, 18.6], [4.2, 4.2, 21.58], [6.31, 6.31, 21.58], [6.3, 6.37, 24.7], [4.2, 4.09, 24.62], [4.2, 4.36, 27.4], [6.3, 6.16, 27.53], [5.95, 4.94, 57.32], [3.42, 5.78, 56.69], [3.42, 5.77, 54.18], [5.94, 4.93, 52.73], [5.1, 6.61, 51.42], [4.26, 4.09, 51.42], [3.42, 5.77, 50.1], [5.94, 4.93, 48.64], [5.94, 4.94, 46.11], [3.42, 5.78, 45.49], [5.94, 4.95, 42.68], [3.42, 5.79, 42.07], [3.42, 5.77, 39.55], [5.94, 4.93, 38.09], [5.1, 6.61, 36.77], [4.26, 4.09, 36.77], [3.42, 5.77, 35.45], [5.95, 4.93, 34.0], [5.96, 4.96, 31.48], [3.46, 5.8, 30.9], [7.63, 1.58, 57.32], [5.1, 2.42, 56.69], [5.11, 2.41, 54.18], [7.62, 1.57, 52.73], [6.78, 3.25, 51.42], [5.94, 0.73, 51.42], [5.1, 2.41, 50.1], [7.62, 1.57, 48.64], [7.62, 1.57, 46.11], [5.1, 2.42, 45.49], [7.62, 1.58, 42.68], [5.1, 2.42, 42.07], [5.1, 2.41, 39.55], [7.62, 1.57, 38.09], [6.78, 3.25, 36.77], [5.94, 0.73, 36.77], [5.1, 2.41, 35.45], [7.62, 1.58, 34.0], [7.63, 1.6, 31.48], [5.08, 2.44, 30.93], [2.59, 3.26, 57.32], [0.06, 4.1, 56.69], [0.06, 4.09, 54.18], [2.58, 3.25, 52.73], [1.74, 4.93, 51.42], [0.89, 2.41, 51.42], [0.06, 4.09, 50.1], [2.58, 3.25, 48.64], [2.57, 3.26, 46.11], [0.05, 4.1, 45.49], [2.58, 3.26, 42.68], [0.05, 4.1, 42.07], [0.06, 4.09, 39.55], [2.58, 3.25, 38.09], [1.74, 4.93, 36.77], [0.89, 2.41, 36.77], [0.06, 4.09, 35.45], [2.56, 3.25, 33.99], [2.57, 3.28, 31.47], [0.06, 4.12, 30.7], [4.27, 8.31, 57.32], [1.74, 0.74, 56.69], [1.74, 0.73, 54.18], [4.26, 8.29, 52.73], [3.42, 1.57, 51.42], [2.58, 7.45, 51.42], [1.74, 0.73, 50.1], [4.26, 8.3, 48.64], [4.26, 8.3, 46.11], [1.73, 0.74, 45.49], [4.26, 8.31, 42.68], [1.74, 0.74, 42.07], [1.74, 0.73, 39.55], [4.26, 8.29, 38.09], [3.42, 1.57, 36.77], [2.58, 7.45, 36.77], [1.74, 0.73, 35.45], [4.26, 8.29, 34.06], [4.26, 8.32, 31.54], [1.74, 0.73, 30.91], [0.91, 6.63, 57.32], [6.79, 7.46, 56.69], [6.79, 7.46, 54.18], [0.9, 6.61, 52.73], [0.06, 8.29, 51.42], [7.62, 5.77, 51.42], [6.78, 7.45, 50.1], [0.89, 6.61, 48.64], [0.89, 6.62, 46.11], [6.78, 7.46, 45.49], [0.9, 6.63, 42.68], [6.78, 7.47, 42.07], [6.78, 7.45, 39.55], [0.9, 6.61, 38.09], [0.06, 8.29, 36.77], [7.62, 5.77, 36.77], [6.78, 7.45, 35.45], [0.9, 6.6, 33.99], [0.9, 6.63, 31.47], [6.8, 7.52, 30.91]], "relaxed_positions_A": [[2.1, 2.27, 6.85], [0.0, 8.29, 6.68], [8.4, 0.09, 9.52], [2.1, 2.0, 9.64], [2.1, 2.1, 12.66], [0.0, 0.0, 12.66], [0.0, 0.0, 15.63], [2.1, 2.1, 15.63], [2.1, 2.1, 18.6], [0.0, 0.0, 18.6], [0.0, 0.0, 21.58], [2.1, 2.1, 21.58], [2.1, 2.23, 24.72], [8.4, 8.36, 24.61], [0.0, 0.18, 27.36], [2.1, 2.08, 27.53], [2.1, 6.47, 6.85], [0.0, 4.08, 6.68], [8.4, 4.3, 9.52], [2.1, 6.2, 9.64], [2.1, 6.31, 12.66], [0.0, 4.2, 12.66], [0.0, 4.2, 15.63], [2.1, 6.31, 15.63], [2.1, 6.31, 18.6], [0.0, 4.2, 18.6], [0.0, 4.2, 21.58], [2.1, 6.31, 21.58], [2.08, 6.41, 24.74], [8.41, 4.16, 24.58], [8.4, 4.36, 27.36], [2.08, 6.26, 27.54], [6.31, 2.27, 6.85], [4.2, 8.29, 6.68], [4.2, 0.09, 9.52], [6.31, 2.0, 9.64], [6.31, 2.1, 12.66], [4.2, 0.0, 12.66], [4.2, 0.0, 15.63], [6.31, 2.1, 15.63], [6.31, 2.1, 18.6], [4.2, 0.0, 18.6], [4.2, 0.0, 21.58], [6.31, 2.1, 21.58], [6.32, 2.21, 24.72], [4.2, 8.36, 24.65], [4.2, 0.2, 27.4], [6.33, 2.06, 27.53], [6.31, 6.47, 6.85], [4.2, 4.08, 6.68], [4.2, 4.3, 9.52], [6.31, 6.2, 9.64], [6.31, 6.31, 12.66], [4.2, 4.2, 12.66], [4.2, 4.2, 15.63], [6.31, 6.31, 15.63], [6.31, 6.31, 18.6], [4.2, 4.2, 18.6], [4.2, 4.2, 21.58], [6.31, 6.31, 21.58], [6.3, 6.4, 24.73], [4.2, 4.16, 24.61], [4.19, 4.39, 27.36], [6.3, 6.24, 27.55], [5.96, 4.96, 57.28], [3.43, 5.8, 56.65], [3.43, 5.79, 54.13], [5.95, 4.94, 52.69], [5.11, 6.62, 51.38], [4.26, 4.1, 51.38], [3.42, 5.79, 50.06], [5.94, 4.95, 48.59], [5.94, 4.95, 46.07], [3.42, 5.79, 45.45], [5.95, 4.96, 42.64], [3.42, 5.8, 42.03], [3.42, 5.79, 39.51], [5.95, 4.94, 38.05], [5.11, 6.62, 36.73], [4.26, 4.1, 36.73], [3.42, 5.79, 35.41], [5.96, 4.95, 33.95], [5.96, 4.95, 31.44], [3.46, 5.77, 30.89], [7.64, 1.6, 57.28], [5.11, 2.44, 56.65], [5.11, 2.43, 54.13], [7.63, 1.58, 52.69], [6.79, 3.26, 51.38], [5.94, 0.74, 51.38], [5.1, 2.42, 50.06], [7.62, 1.59, 48.59], [7.62, 1.59, 46.07], [5.1, 2.43, 45.45], [7.63, 1.6, 42.64], [5.1, 2.44, 42.03], [5.1, 2.42, 39.51], [7.63, 1.58, 38.05], [6.79, 3.26, 36.73], [5.94, 0.74, 36.73], [5.1, 2.42, 35.41], [7.63, 1.6, 33.95], [7.62, 1.6, 31.44], [5.07, 2.44, 30.92], [2.59, 3.28, 57.28], [0.06, 4.12, 56.65], [0.07, 4.11, 54.13], [2.58, 3.26, 52.69], [1.74, 4.94, 51.38], [0.9, 2.42, 51.38], [0.06, 4.11, 50.06], [2.58, 3.27, 48.59], [2.58, 3.27, 46.07], [0.06, 4.11, 45.45], [2.58, 3.28, 42.64], [0.06, 4.12, 42.03], [0.06, 4.1, 39.51], [2.58, 3.26, 38.05], [1.74, 4.94, 36.73], [0.9, 2.42, 36.73], [0.06, 4.11, 35.41], [2.57, 3.27, 33.94], [2.57, 3.26, 31.43], [0.06, 4.11, 30.65], [4.27, 8.32, 57.28], [1.75, 0.75, 56.65], [1.75, 0.74, 54.13], [4.27, 8.31, 52.69], [3.42, 1.58, 51.38], [2.58, 7.47, 51.38], [1.74, 0.74, 50.06], [4.26, 8.31, 48.59], [4.26, 8.32, 46.07], [1.74, 0.75, 45.45], [4.26, 8.32, 42.64], [1.74, 0.76, 42.03], [1.74, 0.74, 39.51], [4.27, 8.31, 38.05], [3.42, 1.58, 36.73], [2.58, 7.47, 36.73], [1.74, 0.74, 35.41], [4.26, 8.31, 33.97], [4.26, 8.31, 31.47], [1.73, 0.71, 30.9], [0.91, 6.64, 57.28], [6.79, 7.48, 56.65], [6.79, 7.47, 54.13], [0.9, 6.63, 52.69], [0.06, 8.31, 51.38], [7.62, 5.79, 51.38], [6.79, 7.47, 50.06], [0.9, 6.63, 48.59], [0.9, 6.63, 46.07], [6.78, 7.48, 45.45], [0.9, 6.64, 42.64], [6.78, 7.48, 42.03], [6.79, 7.47, 39.51], [0.9, 6.63, 38.05], [0.06, 8.31, 36.73], [7.62, 5.79, 36.73], [6.79, 7.47, 35.41], [0.9, 6.61, 33.95], [0.91, 6.61, 31.43], [6.8, 7.51, 30.92]], "largest_force_eV_per_A": 0.018}, "notes_on_the_results": {"warnings": ["Spin–orbit coupling may close or invert GeTe's gap, so its edges may be out by a few tenths of an eV.", "In the slab of Bi₂OS₂, the elements' potentials have shifted from the bulk's by amounts that differ by 0.25 eV, and their mean places its edges.", "The comparison with measurements had no search of the whole zone, and took every spin–orbit shift from r²SCAN, so it doesn't test how the edges of GeTe and Bi₂OS₂ are found here."], "why_null": "Values of valence_offset_eV, conduction_offset_eV, interface_dipole_eV and alignment that aren't known to be sound are left out."}, "run_times": ["structure search with the learned potential PET-MAD and D3 (164 atoms): 279 s on 16 vCPUs (Intel Xeon).", "r²SCAN+rVV10 potentials and edges of a bulk crystal in our DFT code, 2 runs (2 to 10 atoms): 3 to 5 s each on 16 vCPUs (AMD EPYC).", "HSE06 band edges of a bulk crystal in our DFT code, 2 runs (2 to 10 atoms): 5 to 9 s each on 16 vCPUs (AMD EPYC).", "r²SCAN+rVV10 relaxation of a slab in our DFT code, 3 runs (64 to 164 atoms): 42 to 398 s each on 16 vCPUs (AMD EPYC, Intel Xeon).", "r²SCAN+rVV10 single point of a slab in our DFT code (164 atoms): 445 s on 60 vCPUs (Intel Xeon).", "r²SCAN+rVV10 single point of a slab in our DFT code, 2 runs (64 to 100 atoms): 69 to 74 s each on 16 vCPUs (AMD EPYC).", "HSE06 band edges of GeTe, at listed points and over the zone, in our DFT code (2 atoms): 10 s on 16 vCPUs (AMD EPYC).", "HSE06 band edges of GeTe over the zone, without and with spin–orbit coupling, each started from r²SCAN, in our DFT code (2 atoms): 27 s on 16 vCPUs (Intel Xeon).", "HSE06 band edges of Bi₂OS₂, at listed points and over the zone, in our DFT code (10 atoms): 23 s on 16 vCPUs (Intel Xeon).", "HSE06 band edges of Bi₂OS₂ over the zone, without and with spin–orbit coupling, each started from r²SCAN, in our DFT code (10 atoms): 63 s on 16 vCPUs (Intel Xeon)."]}